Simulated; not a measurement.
{"film": "amorphous In–Ga–Zn oxide (In:Ga:Zn = 2:1:3)", "defect": "one F in place of an O", "series": "F atoms in place of O in amorphous In–Ga–Zn oxide (In:Ga:Zn = 2:1:3), from site to site", "method": "Plane-wave PAW DFT in our DFT code, at the one k-point (¼, ¼, ¼) and at the film's own fixed lattice. r²SCAN found the structures, with the middle of a smooth cutoff at 330 eV in the searches and then at 540 eV. HSE06, DD-PBE0 and HISS are single points at those structures, at 510 eV. DD-PBE0 has 1/ε∞ = 0.26 of exact exchange, by the film's calculated ε∞, and HISS is a double range-separated hybrid. An even number of electrons was relaxed without spin, and then tested for a lower magnetic state in r²SCAN, but not in the hybrids. \"HSE06, relaxed\" is no single point, but has each structure converged again in HSE06. At each charge DFT relaxed starting structures about the site. Where a first round of those gave a form of the wanted sort, with an even number of electrons, a learned potential proposed more. The lowest form of that sort was taken, which needn't be the lowest in the cell. Where hops were searched, it then settled, step by step, into any lower minimum that it reaches with its charge kept, either over less than 0.2 eV or, if that minimum is no hop away, by a way no higher than its lowest hop. The film wasn't annealed about it. At +1 it's the ion F⁻ at the chosen O's site, or within 2.5 Å of it. At −1, r²SCAN searched for a form that traps two further electrons on metals, of which one lies within 4.2 Å of that site or of the ion. Where there is none, or the level (+1/−1) lies over the conduction edge, it's a shallow donor as far as this search shows, and any such trap is at most metastable. Its starts had the ion at or beside its site, so that form and level are for an ion that has had no time to diffuse away. Parting into a neutral vacancy and a distant ion is often lower, and is estimated apart, where both were calculated. That adds the vacancy's formation energy to that of the added ion that is its cell's lowest in r²SCAN, with no interaction or barrier. Charge 0 wasn't searched, since all three traps of one electron that we tested gave it to the band in a larger cell. A hop moves the defect by over 1.5 Å, or changes which anions are bonded to each other. It keeps its charge all the way, and in r²SCAN has a barrier back of at least 0.15 eV. Ways on which the charge leaves for a band weren't aimed at, and don't count. A move of under 2.5 Å counts only if the ion both loses a metal and gains one. Changing places with an O was hardly searched. A hop may only cross the void that it's in, and leaving that can take several times as much, so the lowest doesn't show how mobile it is. Its hops were aimed at places between the film's atoms. Most leave its own site vacant, though an O may move in. Those by way of a second vacancy, which may be far lower, weren't searched. A hop's barrier is r²SCAN's highest saddle over the start, with no zero-point energy or correction for images. Where it has several, those within 0.1 eV of that one were tested too, and some lower ones, as where its prefactor is large. Its rate adds the waiting time over any of them that lengthens the wait by a quarter or more in some method. An untested one may still be the slowest. A rate is along that one way, and counts no time in any minimum but the start. A hop's end may fall further. A single hop may be undone, so these aren't the activation energies of diffusion. Climbing-image nudged elastic bands (NEBs) ran towards the likeliest neighbouring minima. A saddle was sought at each hump, and any that converged was relaxed down both sides, until saddles, or NEBs with no hump, joined the two ends, or a few rounds had run. The lowest hops found are given, with each sort of end in turn. Rates are from harmonic transition-state theory with quantum modes and no thermal expansion, times Skodje and Truhlar's tunnelling factor for a parabolic barrier. A prefactor is one saddle's rate divided by exp(−barrier/kT), so it includes the zero-point energy, which the barrier leaves out. Every method's rate has r²SCAN's prefactor, in which any other mode within 15 cm⁻¹ of zero counts as 15. The modes are the whole cell's, at the lower cutoff. Structures and charges are r²SCAN's. A way that was still unjoined after a few rounds of NEBs was dropped, unless those put it under every joined hop, in which case more were run. In, Ga and Zn count as bonded to O, F or N within 2.65, 2.35 and 2.5 Å, and to Cl within 0.35 more. Two anions are bonded within 2.1 Å, or 2.3 with Cl. A metal's count of O leaves out an added O₂. Its bond to O is broken or made if it passes that length by 0.15 Å on both sides.", "film's_making": "The film is modelled by 7 cubic, periodic and stoichiometric cells of 162 atoms, with no surface and no hydrogen of their own. A learned potential cooled each from a melt, at 10 K/ps from 1,900 to 700 K, at no pressure. 3 more of this film's cells were dropped for beginning to crystallise. r²SCAN relaxed the cells to zero pressure, though a cube keeps a shear stress of about 1 GPa, and aged them: it put a vacancy (neutral, and +2) or a proton at each O, or a hydride beside each metal atom, relaxed, undid that and relaxed again, and kept any form that was over 0.04 eV lower with no O–O or metal–metal bond. A wider search can still find lower ones. A sputtered or ALD film isn't made so, and its structure may differ.", "known_errors": "At 14 sites of seven such defects in two compositions, r²SCAN's search was repeated with about twice the starts and paths. Two, of F and Cl in an O's place, found lower starts and hadn't ended. Of the others' 14 lowest barriers, eight stayed within 0.05 eV, and six fell, by 3 to 23%, so a lower hop is often missed. Converged again in cells four times as large, in r²SCAN at the lower cutoff, 13 barriers moved by 0.06 eV (root mean square; 4% of their mean), and one of them by about 20%. Another, which moves 26 atoms, didn't converge there. At the same structures, 94 r²SCAN barriers, none of them O₂'s, differed in VASP by 0.05 eV (root mean square; 4% of their mean), and the oxide ion's by 9%. Against the RPA at the same structures, 131 barriers of F, Cl, N₂ and the oxide ion differed by 8% in r²SCAN, 4% in HSE06, 5% in DD-PBE0 and 14% in HISS (root mean squares, over their mean of 1.3 eV). These defects' prefactors weren't tested, and nor was the harmonic approximation.", "lab_check": "We know of no measured barrier or rate that is surely this defect's, so these values are unchecked.", "cell": {"atoms": "In24 Ga12 Zn36 O90", "side_Å": 12.63, "film's_density_g/cm³": 6.06}, "site": "cell 2, site 161 (InGa2Zn), an O that was chosen at random, apart from its cell's others", "charges": [{"charge": "+1", "start": {"it_is": "a fluoride ion", "its_anions": [{"atom": "F", "its_metals_(and_how_many_O_each_has)": "Ga at 1.87 Å (3 O), Zn at 2.15 Å (4 O), In at 2.49 Å (5 O)", "Bader_charge_e": -0.8}]}, "search": "18 relaxations at neighbouring places, 21 NEBs and 18 saddles, some of which may be the same", "hops": [{"hop": "F moves to another place", "its_move_Å": 3.6, "its_metals": {"kept": "none", "lost": "InGaZn", "gained": "GaZn2"}, "from_its_site_at_the_start_and_the_end_Å": [0.2, 3.6], "an_O_ends_within_1_Å_of_where_it_was": true, "saddles_on_the_way": 4, "film's_change": {"furthest_move": "F by 3.60 Å", "move_over_0.5_Å": "1 F, 2 O and 1 In", "bonds_broken": "2 In–O and 2 Zn–O", "bonds_made": "2 In–O and 1 Ga–O"}, "saddle": {"its_unstable_mode_moves_most": "O", "its_anions": [{"atom": "F", "its_metals_(and_how_many_O_each_has)": "Ga at 1.97 Å (4 O), Ga at 2.02 Å (5 O)", "Bader_charge_e": -0.8}], "moving_O's_metals": "Ga at 1.84 Å (4 O), In at 2.06 Å (5 O), In at 2.12 Å (5 O)", "atoms_within_3.5_Å_of_the_moving_O_xyz": "O 0.00 0.00 0.00; Ga -0.78 -0.38 -1.62; In 1.44 -1.17 0.91; In -0.68 1.98 0.32; F -1.55 -1.90 -0.64; O -0.97 1.55 -1.85; O -1.42 0.99 2.00; O 0.91 -0.46 -2.53; O 2.02 0.54 2.08; In -2.47 -0.76 1.74; O 0.44 -1.75 2.72; O 0.94 -3.12 0.35; O 1.01 3.19 0.17; Zn 2.84 -0.20 -1.81; O 3.24 -1.12 -0.16", "imaginary_wavenumber_cm⁻¹": 57}, "end": {"it_is": "a fluoride ion", "its_anions": [{"atom": "F", "its_metals_(and_how_many_O_each_has)": "Ga at 1.95 Å (4 O), Zn at 2.23 Å (4 O), Zn at 2.44 Å (4 O)", "Bader_charge_e": -0.81}]}, "end_over_the_start_eV": {"r²SCAN": 0.1, "HSE06": 0.14, "DD-PBE0": 0.15, "HISS": 0.18, "HSE06, relaxed": 0.12}, "barrier_eV": {"r²SCAN": 0.8, "HSE06": 0.77, "DD-PBE0": 0.77, "HISS": 0.74, "HSE06, relaxed": 0.76}, "barrier's_range_across_methods": {"eV": 0.05, "percent_of_their_mean": 7}, "zero-point_change_eV": 0.03, "rates": {"100 °C": {"prefactor_THz": 3.5, "log10_of_the_rate_per_second": {"r²SCAN": 1.8, "HSE06": 2.1, "DD-PBE0": 2.1, "HISS": 2.5, "HSE06, relaxed": 2.3}, "range_in_decades": 0.7}, "250 °C": {"prefactor_THz": 4.2, "log10_of_the_rate_per_second": {"r²SCAN": 5.0, "HSE06": 5.2, "DD-PBE0": 5.2, "HISS": 5.5, "HSE06, relaxed": 5.3}, "range_in_decades": 0.5}, "400 °C": {"prefactor_THz": 4.6, "log10_of_the_rate_per_second": {"r²SCAN": 6.7, "HSE06": 6.9, "DD-PBE0": 6.9, "HISS": 7.1, "HSE06, relaxed": 7.0}, "range_in_decades": 0.4}}}], "barriers_of_the_other_hops_that_were_found,_in_r²SCAN_at_the_lower_cutoff_eV": [0.97, 1.3, 1.35, 1.76], "notes": ["r²SCAN's search also met a minimum 0.94 eV under the start, with the defect 2.9 Å away and 2 of the atoms moved by over 0.5 Å."]}], "note_on_the_runs": "A run of rough relaxations has up to four, with the time of all and the steps of the longest.", "run_times": ["rough r²SCAN relaxations of a search, in our DFT code, 5 runs (162 atoms): 367 to 834 s each on 4 vCPUs (AMD EPYC, AMD EPYC 9755, Intel Xeon).", "rough r²SCAN bands, with their saddles and descents, in our DFT code, 21 runs (162 atoms): 245 to 3,294 s each on 4 vCPUs (AMD EPYC, AMD EPYC 9755, Intel Xeon).", "r²SCAN saddle search and single point, in our DFT code (162 atoms): 431 s on 8 vCPUs (Intel Xeon).", "single points in HSE06, DD-PBE0, HISS, with the search for lower states, in our DFT code (162 atoms): 52 s on one H100.", "HSE06 saddle search and single point, in our DFT code (162 atoms): 33 s on one H100.", "r²SCAN relaxation and single point, in our DFT code (162 atoms): 204 s on 8 vCPUs (AMD EPYC 9755).", "single points in HSE06, DD-PBE0, HISS, with the search for lower states, in our DFT code (162 atoms): 1,646 s on 16 vCPUs (Intel Xeon).", "HSE06 relaxation and single point, in our DFT code (162 atoms): 321 s on 16 vCPUs (AMD EPYC).", "the whole cell's rough r²SCAN force constants, by finite differences, in our DFT code, 2 runs (162 atoms): 11,645 to 19,662 s each on 4 vCPUs (AMD EPYC, Intel Xeon)."]}